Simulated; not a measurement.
{"series": "Selective deposition: each precursor on a layer of Et₂S [diethyl sulfide] on bare Mo(110)", "what_changes": "the precursor", "about": "These values are gathered from the members' own records, and the series may have further members that aren't given here. A pair of members is compared in the methods that have both. The methods disagree on it if two put it in opposite orders, each by more than any stated margin, and it's otherwise too close to tell if one is within that margin. Signs are counted likewise. A percentage is null where the mean size is within the margin. Agreement between methods doesn't show that they're right.", "quantities": [{"quantity": "the whole precursor's adsorption energy on the full layer, in eV", "methods_and_checks": ["Plane-wave PAW DFT on slabs in the DFT code. Learned potentials proposed the structures, r²SCAN+rVV10 converged them, and any other method is a single point on those. Energies have no zero-point terms. Each member has the fastest of its searched reactions, by transition-state theory at 250 °C and 10 Pa, so the sort can change along the series. A product can fall back until its by-product leaves, or until a further step uses it up, which is assumed to take a second. An H atom that splits off an arriving molecule on a metal is assumed not to return. The layer is one packing in a small periodic cell, on an ideal slab, and a missing molecule repeats in every cell. A real layer has a range of gaps, and boundaries and dirt, and can spread aside to make room. A co-reactant can also change it, as by hydrolysing a silane's remaining ligands. So these numbers don't say whether a real film grows. No barrier in a layer has been checked against a measurement. Forty cases on layers were searched again, from another seed and with twice the effort. In r²SCAN+rVV10, 76 bound states moved by 0.06 eV on average (5% of the binding), and three were lower by 0.2 to 0.9 eV. 126 reactions' tops moved by 0.15 eV (13% of their mean distance from the gas's level): 12 were lower by 0.2 to 1.3 eV, and 14 higher by 0.2 to 1.0. So the fastest rate at 250 °C moved over a hundredfold on 17 of 75 faces. Both searches share their potentials and their rules for sites, and can miss the same path. These are calculated steps on ideal slabs, and no forecast of whether or where a film grows, even where the methods agree. A rule that we built on such steps called 22 of 50 published cases of selective deposition rightly (44%), where always saying “no selectivity” gets 25."], "members": [{"member": "Mo(CO)₆ [hexacarbonylmolybdenum]", "r²SCAN+rVV10": -0.62, "rev-vdW-DF2": -0.49, "optB88-vdW": -0.66}, {"member": "MoCl₅ [molybdenum pentachloride]", "r²SCAN+rVV10": -4.88, "rev-vdW-DF2": -4.31, "optB88-vdW": -4.32}, {"member": "MoO₂Cl₂ [dichlorodioxomolybdenum]", "r²SCAN+rVV10": -4.04, "rev-vdW-DF2": -3.47, "optB88-vdW": -3.49}], "agreement": {"margin": 0.1, "all methods": {"on_each_member's_sign": {"agree": 3, "disagree": 0}, "on_each_pair's_order": {"agree": 3, "disagree": 0}}, "rev-vdW-DF2 against r²SCAN+rVV10": {"on_each_member's_sign": {"agree": 3, "disagree": 0}, "on_each_pair's_order": {"agree": 3, "disagree": 0}, "mean_difference": 0.423, "mean_absolute_difference_as_percent_of_the_mean_size": 13.3, "mean_absolute_difference_in_changes_between_members_as_percent_of_their_mean_size": 10.3}, "optB88-vdW against r²SCAN+rVV10": {"on_each_member's_sign": {"agree": 3, "disagree": 0}, "on_each_pair's_order": {"agree": 3, "disagree": 0}, "mean_difference": 0.357, "mean_absolute_difference_as_percent_of_the_mean_size": 12.1, "mean_absolute_difference_in_changes_between_members_as_percent_of_their_mean_size": 14.1}}}, {"quantity": "the whole precursor's adsorption energy on the layer with one molecule missing, in eV", "methods_and_checks": ["Plane-wave PAW DFT on slabs in the DFT code. Learned potentials proposed the structures, r²SCAN+rVV10 converged them, and any other method is a single point on those. Energies have no zero-point terms. Each member has the fastest of its searched reactions, by transition-state theory at 250 °C and 10 Pa, so the sort can change along the series. A product can fall back until its by-product leaves, or until a further step uses it up, which is assumed to take a second. An H atom that splits off an arriving molecule on a metal is assumed not to return. The layer is one packing in a small periodic cell, on an ideal slab, and a missing molecule repeats in every cell. A real layer has a range of gaps, and boundaries and dirt, and can spread aside to make room. A co-reactant can also change it, as by hydrolysing a silane's remaining ligands. So these numbers don't say whether a real film grows. No barrier in a layer has been checked against a measurement. Forty cases on layers were searched again, from another seed and with twice the effort. In r²SCAN+rVV10, 76 bound states moved by 0.06 eV on average (5% of the binding), and three were lower by 0.2 to 0.9 eV. 126 reactions' tops moved by 0.15 eV (13% of their mean distance from the gas's level): 12 were lower by 0.2 to 1.3 eV, and 14 higher by 0.2 to 1.0. So the fastest rate at 250 °C moved over a hundredfold on 17 of 75 faces. Both searches share their potentials and their rules for sites, and can miss the same path. These are calculated steps on ideal slabs, and no forecast of whether or where a film grows, even where the methods agree. A rule that we built on such steps called 22 of 50 published cases of selective deposition rightly (44%), where always saying “no selectivity” gets 25."], "members": [{"member": "Mo(CO)₆ [hexacarbonylmolybdenum]", "rev-vdW-DF2": -3.54, "optB88-vdW": -3.39}, {"member": "MoCl₅ [molybdenum pentachloride]", "r²SCAN+rVV10": -6.62, "rev-vdW-DF2": -6.08, "optB88-vdW": -6.17}, {"member": "MoO₂Cl₂ [dichlorodioxomolybdenum]", "r²SCAN+rVV10": -4.45, "rev-vdW-DF2": -4.07, "optB88-vdW": -4.13}]}]}